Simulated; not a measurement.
{"subject": "Diffusion of Cu as an interstitial along the Σ7 (321)[-111] symmetric tilt boundary of TiN (rock salt)", "series": ["Interstitials diffusing along the Σ7 (321)[-111] symmetric tilt boundary of TiN (rock salt), in which the moving element changes", "Diffusion of Cu as an interstitial along grain boundaries of TiN (rock salt), in which the boundary changes"], "method": "Plane-wave PAW r²SCAN, at a cutoff of 510 eV, with no spin–orbit coupling, zero-point energy, tunnelling or entropy. The periodic cell has 264 sites and one defect, 9.5 Å from its images. Its size is fixed, as are the atoms at its second boundary, 12.9 Å away. The perfect crystal's cell has 128 sites, and meshes that are about as dense. The perfect crystal's lowest form was also relaxed in r²SCAN in a cell of 432 sites. That changes its lowest energy by -0.12 eV in r²SCAN, and the segregation energies count from there. PBEsol and RPBE take r²SCAN's change. The perfect crystal's barriers are still the smaller cell's. A learned potential proposed the defect's forms and the hops between them, some of several atoms at once, within about 4.5 Å of the boundary. An optimiser of ours then relaxed on r²SCAN's forces the forms that might be lowest, and the forms and saddles of the lowest routes, aiming at 0.03 eV/Å, on 4 k-points and with a Gaussian smearing of 0.25 eV. Those runs had no spin. For some lesser hop it found only a path that stays under the route's top, and no saddle. Hops in which atoms pass from site to site in a ring round the cell were left out. Each relaxed hop was traced from end to end, in steps that move no atom by more than about 1 Å, so a short one may have no points but its ends and its top. No frequencies were calculated. Each energy is a single point on 22 k-points, with a search for lower electronic states, extrapolated from a smearing of 0.15 eV. There the program solves a few k-points and interpolates to the rest, and the search's trials take a coarser mesh. The other methods are such single points on r²SCAN's deciding structures, on 22 k-points, scaled to their own volume of TiN: PBEsol (480 eV, lengths × 0.9931) and RPBE (480 eV, lengths × 1.01). Lengths, charges and moments are r²SCAN's. A route is a chain of hops that carries Cu on without end, at least partly along the named direction, and its migration barrier is its highest point over that defect's lowest form. Each migration barrier counts from the lowest state in its own cell, so where the boundary binds the mover it can have a higher one than the crystal and still carry more.", "known_errors": "In random cases without a gap, a second search, twice as hard and on another potential, changed the easiest direction's value by 0.03 eV on average (2% of the mean value), and by over 0.1 eV in 4 of 32, and the other direction's by 0.02 eV on average (1% of the mean value), and by over 0.1 eV in 3 of 32. In tests, mostly of metals' grain boundaries, a new search in a cell of about twice the area changed the easiest direction's value by 0.15 eV on average (8% of the mean value), and by over 0.1 eV in 7 of 12, and the other direction's by 0.13 eV on average (6% of the mean value), and by over 0.1 eV in 3 of 11. One ordered boundary or interface at 0 K isn't a real one, which is more disordered and has many routes. ", "lab_check": "Too few measurements could be compared to pass or fail our migration barriers in conducting compounds. The mean error of r²SCAN was 1.56 eV for 3 loosely measured activation energies of guests in films of TiN (205% of their size, with all of ours too high). Such measurements disagree widely, and a film may have open gaps between its grains.", "clean_boundary": {"method": "r²SCAN", "crystal": "rock salt", "sigma": 7, "disorientation_deg": 38.21, "energy_J_m2": 2.45, "excess_volume_A": 0.44, "work_of_separation_J_m2": 2.92, "roomiest_hole_radius_A": 1.97, "roomiest_hole_radius_in_the_bulk_A": 1.83, "repeat_in_coincidence_cells": 1, "found_by": "A search of 1,508 trials on interatomic potentials, ranked by the learned PET-MAD, varied the grains' slide, the boundary's number of atoms and its repeat, at the crystal's composition. r²SCAN relaxed the lowest candidates, and this is the lowest of those that ended soundly, or the simplest that ties with it. Another form lies within 3% of its energy."}, "doubts": ["Some of these results are doubtful; see the notes after them."], "in_the_perfect_crystal": [{"defect": "Cu as an interstitial", "searched": {"PET-MAD": {"starts": 18, "forms": 1, "paths": 4}, "r²SCAN": {"forms": 1, "paths": 1}}, "forms": [{"form": "A", "Cu": {"neighbours_A": {"N": [1.92, 1.92, 1.92, 1.92], "Ti": [2.2, 2.2, 2.2, 2.2]}, "next_atom_beyond_those_A": 3.54, "Voronoi_volume_A3": 7.3, "Bader_charge_e": 0.48}, "over_the_lowest_form_eV": {"r²SCAN": 0.0}}], "main_hops": [{"hop": 1, "between_forms": ["A", "A"], "atoms_that_move_A": [["Cu", 2.12]], "Cu_at_the_top": {"neighbours_A": {"N": [1.77, 1.77], "Ti": [2.09, 2.09]}, "next_atom_beyond_those_A": 2.59, "Voronoi_volume_A3": 8.4, "Bader_charge_e": 0.37}, "top_over_its_two_ends_eV": {"r²SCAN": [1.21, 1.21]}, "top_over_the_lowest_form_eV": {"r²SCAN": 1.21}}], "lowest_route_in_any_direction": {"hops_in_a_repeat": 2, "repeat_A": 3.0, "highest_hop": 1, "migration_barrier_eV": {"r²SCAN": 1.21, "PBEsol": 1.27, "RPBE": 1.08}}}], "at_the_boundary": [{"defect": "Cu as an interstitial", "searched": {"PET-MAD": {"starts": 168, "forms": 52, "paths": 624}, "r²SCAN": {"forms": 18, "paths": 11, "further_tops_looked_at": 23}}, "forms": [{"form": "A", "Cu": {"height_A": 0.02, "neighbours_A": {"N": [1.9, 1.97, 1.97, 2.15]}, "next_atom_beyond_those_A": 2.49, "Voronoi_volume_A3": 9.5, "Bader_charge_e": 0.38}, "over_the_lowest_form_eV": {"r²SCAN": 0.0}}, {"form": "B", "Cu": {"height_A": 0.03, "neighbours_A": {"N": [1.9, 1.97, 1.97, 2.15]}, "next_atom_beyond_those_A": 2.5, "Voronoi_volume_A3": 9.5, "Bader_charge_e": 0.38}, "over_the_lowest_form_eV": {"r²SCAN": 0.06}}, {"form": "C", "Cu": {"height_A": 0.03, "neighbours_A": {"N": [1.9, 1.97, 1.97, 2.16]}, "next_atom_beyond_those_A": 2.5, "Voronoi_volume_A3": 9.5, "Bader_charge_e": 0.38}, "over_the_lowest_form_eV": {"r²SCAN": 0.06}}, {"form": "D", "Cu": {"height_A": 0.03, "neighbours_A": {"N": [1.9, 1.97, 1.97, 2.15]}, "next_atom_beyond_those_A": 2.5, "Voronoi_volume_A3": 9.5, "Bader_charge_e": 0.38}, "over_the_lowest_form_eV": {"r²SCAN": 0.1}}, {"form": "E", "Cu": {"height_A": 1.31, "neighbours_A": {"N": [1.97, 2.01, 2.2, 2.22]}, "next_atom_beyond_those_A": 2.58, "Voronoi_volume_A3": 11.7, "Bader_charge_e": 0.38}, "antisites": ["Cu on Ti"], "atoms_between_sites": ["N", "Ti"], "host_atoms_well_off_their_sites": 2, "over_the_lowest_form_eV": {"r²SCAN": 1.24}}, {"form": "F", "Cu": {"height_A": 1.17, "neighbours_A": {"N": [1.86, 1.93, 2.08], "Ti": [2.24]}, "next_atom_beyond_those_A": 2.46, "Voronoi_volume_A3": 10.4, "Bader_charge_e": 0.11}, "atoms_between_sites": ["Cu", "Ti"], "host_atoms_well_off_their_sites": 1, "over_the_lowest_form_eV": {"r²SCAN": 1.27}}, {"form": "G", "Cu": {"height_A": 1.32, "neighbours_A": {"N": [2.0, 2.01, 2.15, 2.23]}, "next_atom_beyond_those_A": 2.6, "Voronoi_volume_A3": 11.6, "Bader_charge_e": 0.32}, "antisites": ["Cu on Ti"], "atoms_between_sites": ["N", "Ti"], "host_atoms_well_off_their_sites": 2, "over_the_lowest_form_eV": {"r²SCAN": 1.39}}, {"form": "H", "Cu": {"height_A": 1.28, "neighbours_A": {"N": [1.87, 1.92, 1.99]}, "next_atom_beyond_those_A": 2.23, "Voronoi_volume_A3": 10.1, "Bader_charge_e": 0.3}, "atoms_between_sites": ["Cu", "Ti"], "host_atoms_well_off_their_sites": 1, "over_the_lowest_form_eV": {"r²SCAN": 1.53}}, {"form": "I", "Cu": {"height_A": 0.16, "neighbours_A": {"N": [1.92, 2.09, 2.16, 2.53], "Ti": [2.27, 2.33, 2.36, 2.39, 2.54]}, "next_atom_beyond_those_A": 3.22, "Voronoi_volume_A3": 9.9, "Bader_charge_e": -0.07}, "over_the_lowest_form_eV": {"r²SCAN": 1.58}}, {"form": "J", "Cu": {"height_A": 0.15, "neighbours_A": {"N": [1.91, 2.13, 2.16, 2.46], "Ti": [2.28, 2.32, 2.37, 2.42, 2.48]}, "next_atom_beyond_those_A": 3.24, "Voronoi_volume_A3": 9.8, "Bader_charge_e": -0.07}, "atoms_between_sites": ["Cu", "N"], "over_the_lowest_form_eV": {"r²SCAN": 1.64}}], "main_hops": [{"hop": 1, "between_forms": ["I", "J"], "atoms_that_move_A": [["N", 0.84]], "N_at_the_top": {"height_A": 0.01, "neighbours_A": {"Ti": [2.01], "Cu": [2.12]}, "next_atom_beyond_those_A": 2.34, "Voronoi_volume_A3": 12.0, "Bader_charge_e": -1.69}, "top_over_its_two_ends_eV": {"r²SCAN": [0.13, 0.06]}, "top_over_the_lowest_form_eV": {"r²SCAN": 1.7}}, {"hop": 2, "between_forms": ["F", "I"], "atoms_that_move_A": [["Cu", 1.85], ["Ti", 1.14]], "Cu_at_the_top": {"height_A": 0.53, "neighbours_A": {"N": [1.86, 2.01], "Ti": [2.17, 2.28, 2.36]}, "next_atom_beyond_those_A": 2.53, "Voronoi_volume_A3": 10.6, "Bader_charge_e": -0.2}, "top_over_its_two_ends_eV": {"r²SCAN": [0.72, 0.41]}, "top_over_the_lowest_form_eV": {"r²SCAN": 1.99}}, {"hop": 3, "between_forms": ["F", "A"], "atoms_that_move_A": [["Cu", 2.94], ["Ti", 0.87]], "Cu_at_the_top": {"height_A": 0.74, "neighbours_A": {"N": [1.8, 1.88]}, "next_atom_beyond_those_A": 2.16, "Voronoi_volume_A3": 10.6, "Bader_charge_e": 0.36}, "top_over_its_two_ends_eV": {"r²SCAN": [1.11, 2.37]}, "top_over_the_lowest_form_eV": {"r²SCAN": 2.37}}, {"hop": 4, "between_forms": ["J", "B"], "atoms_that_move_A": [["Cu", 3.35]], "Cu_at_the_top": {"height_A": 0.5, "neighbours_A": {"N": [1.73]}, "next_atom_beyond_those_A": 2.15, "Voronoi_volume_A3": 11.1, "Bader_charge_e": -0.45, "moment_muB": 0.0}, "top_over_its_two_ends_eV": {"r²SCAN": [0.77, 2.35]}, "top_over_the_lowest_form_eV": {"r²SCAN": 2.41}}, {"hop": 5, "between_forms": ["E", "H"], "atoms_that_move_A": [["Cu", 2.79], ["Ti", 2.58], ["N", 1.04], ["Ti", 1.0]], "Cu_at_the_top": {"height_A": 0.95, "neighbours_A": {"N": [1.84, 2.16, 2.3], "Ti": [2.35, 2.35, 2.37, 2.43]}, "next_atom_beyond_those_A": 2.62, "Voronoi_volume_A3": 10.6, "Bader_charge_e": -0.19}, "top_over_its_two_ends_eV": {"r²SCAN": [1.77, 1.49]}, "top_over_the_lowest_form_eV": {"r²SCAN": 3.02}}, {"hop": 6, "between_forms": ["G", "H"], "atoms_that_move_A": [["Cu", 3.1], ["Ti", 2.62], ["Ti", 1.02], ["N", 1.01]], "Cu_at_the_top": {"height_A": 0.86, "neighbours_A": {"N": [1.73, 1.81]}, "next_atom_beyond_those_A": 2.37, "Voronoi_volume_A3": 10.8, "Bader_charge_e": 0.11}, "top_over_its_two_ends_eV": {"r²SCAN": [2.77, 2.63]}, "top_over_the_lowest_form_eV": {"r²SCAN": 4.16}}], "lowest_route_along_[-111]": {"hops_in_a_repeat": 5, "repeat_A": {"[-111]": 7.33, "[1-45]": 0.0}, "highest_hop": 4, "migration_barrier_eV": {"r²SCAN": 2.41, "PBEsol": 2.79, "RPBE": 2.21}}, "lowest_route_along_[1-45]": {"hops_in_a_repeat": 3, "repeat_A": {"[-111]": 2.44, "[1-45]": 4.57}, "highest_hop": 6, "migration_barrier_eV": {"r²SCAN": 4.16, "PBEsol": 4.63, "RPBE": 3.66}}}], "result": {"in the perfect crystal": {"migration_barrier_eV": {"r²SCAN": 1.21, "PBEsol": 1.27, "RPBE": 1.08}}, "along [-111]": {"migration_barrier_eV": {"r²SCAN": 2.41, "PBEsol": 2.79, "RPBE": 2.21}}, "along [1-45]": {"migration_barrier_eV": {"r²SCAN": 4.16, "PBEsol": 4.63, "RPBE": 3.66}}, "segregation_energy_eV_negative_if_bound": {"r²SCAN": -5.74, "PBEsol": -6.0, "RPBE": -5.44}, "easiest_top_over_the_lowest_state_in_the_perfect_crystal_eV": {"r²SCAN": -3.33, "PBEsol": -3.21, "RPBE": -3.23}, "easiest_direction_less_the_perfect_crystal_eV": {"r²SCAN": 1.21, "PBEsol": 1.52, "RPBE": 1.13}, "agreement": "The methods agree on the sign. In r²SCAN, PBEsol and RPBE the migration barrier is higher along the boundary. They span 0.39 eV, or 26% of the largest.", "with_the_segregation_energy_counted": {"about": "That difference plus the segregation energy is the change in the activation energy of the flux that this defect carries, while it's dilute and in equilibrium with the perfect crystal. A strongly bound one soon fills its sites, and then gains less. Another defect may carry more.", "easiest_direction_less_the_perfect_crystal_eV": {"r²SCAN": -4.54, "PBEsol": -4.48, "RPBE": -4.31}, "agreement": "The methods agree on the sign. In r²SCAN, PBEsol and RPBE that flux has a lower activation energy along the boundary. They span 0.23 eV, or 5% of the largest."}, "log10_rates": {"about": "The common logarithm of (kT/h) exp(−E/kT), per second, with that migration barrier as E. The prefactor is assumed, and entropies and correlation are left out, so it may be off by a few powers of ten. It's for a defect that is already there.", "at_100_C": {"easiest direction": {"r²SCAN": -19.7, "PBEsol": -24.8, "RPBE": -17.0, "spread": 7.8}, "perfect crystal": {"r²SCAN": -3.5, "PBEsol": -4.3, "RPBE": -1.7, "spread": 2.6}}, "at_400_C": {"easiest direction": {"r²SCAN": -4.9, "PBEsol": -7.7, "RPBE": -3.4, "spread": 4.3}, "perfect crystal": {"r²SCAN": 4.1, "PBEsol": 3.6, "RPBE": 5.1, "spread": 1.5}}}}, "structures": {"of": "Cu as an interstitial, at the boundary, relaxed in r²SCAN", "cell_A": [[9.7738, -4.5713, 0.0], [2.4435, 9.1426, 0.0], [0.0, 0.0, 25.7566]], "boundary_at_z_A": 12.88, "symbols": "N Ti Ti N N Ti Ti N N Ti Ti N N Ti Ti N N Ti Ti N N Ti Ti N N Ti Ti N N Ti Ti N N Ti Ti N N Ti N Ti Ti N N Ti Ti N N Ti N Ti N Ti N Ti Ti N Ti N N Ti Ti N N Ti Ti N N Ti N Ti Ti N N Ti Ti N N Ti Ti N N Ti N Ti Ti N N Ti Ti N N Ti N Ti N Ti N Ti Ti N Ti N N Ti Ti N N Ti Ti N N Ti N Ti N Ti Ti N N Ti Ti N N Ti N Ti N Ti N Ti Ti N Ti N N Ti Ti N N Ti Ti N N Ti N Ti Ti N N Ti Ti N N Ti Ti N N Ti N Ti Ti N N Ti Ti N N Ti N Ti N Ti N Ti Ti N Ti N N Ti Ti N N Ti Ti N N Ti N Ti N Ti Ti N N Ti Ti N N Ti N Ti N Ti N Ti Ti N Ti N N Ti Ti N N Ti Ti N N Ti N Ti Ti N N Ti Ti N N Ti Ti N N Ti N Ti Ti N N Ti Ti N N Ti N Ti N Ti N Ti Ti N Ti N N Ti Ti N N Ti Ti N N Ti Cu", "lowest_form_A": [[-1.25, 2.78, 1.19], [2.5, 2.85, 1.23], [0.11, 4.41, 1.47], [3.69, 4.46, 1.52], [3.72, 4.38, 24.13], [0.14, 4.35, 24.16], [2.49, 2.67, 24.47], [-1.21, 2.72, 24.5], [-1.03, 5.62, 25.43], [2.75, 5.68, 25.68], [2.63, 8.56, 25.68], [1.4, 4.03, 25.71], [6.08, 2.78, 1.19], [9.83, 2.85, 1.23], [7.44, 4.41, 1.47], [11.02, 4.46, 1.52], [11.05, 4.38, 24.13], [7.47, 4.35, 24.16], [9.82, 2.67, 24.47], [6.12, 2.72, 24.5], [6.3, 5.62, 25.43], [10.08, 5.68, 25.68], [9.96, 8.56, 25.68], [8.72, 4.03, 25.71], [3.64, 7.35, 1.19], [7.38, 7.42, 1.23], [5.0, 8.98, 1.47], [8.58, 9.03, 1.52], [8.61, 8.95, 24.13], [5.02, 8.92, 24.16], [7.38, 7.24, 24.47], [3.68, 7.29, 24.5], [3.85, 10.19, 25.43], [7.64, 10.25, 25.68], [7.51, 13.14, 25.68], [6.28, 8.6, 25.71], [1.2, 6.07, 2.15], [-0.12, 1.53, 2.19], [1.18, 3.14, 2.72], [2.42, 7.71, 2.74], [2.38, 4.82, 3.24], [-1.24, 4.78, 3.26], [3.64, 6.4, 3.85], [-0.07, 6.4, 3.88], [-0.02, 3.48, 4.37], [3.63, 3.47, 4.42], [1.19, 5.1, 4.97], [-0.03, 0.51, 4.99], [1.18, 2.16, 5.54], [2.42, 6.72, 5.55], [-1.26, 3.79, 6.1], [2.42, 3.79, 6.09], [3.63, 5.42, 6.67], [-0.05, 5.42, 6.68], [-0.04, 2.5, 7.2], [1.19, 7.06, 7.21], [2.4, 8.71, 7.78], [1.18, 4.11, 7.8], [1.19, 1.18, 8.35], [2.38, 5.75, 8.36], [2.43, 2.82, 8.88], [-1.27, 2.82, 8.94], [3.62, 4.43, 9.51], [-0.03, 4.4, 9.53], [-0.03, 1.52, 10.03], [1.18, 6.08, 10.03], [1.16, 3.14, 10.61], [2.48, 7.72, 10.49], [-1.28, 4.76, 11.25], [2.31, 4.74, 11.21], [-0.1, 6.42, 11.56], [3.67, 6.42, 11.57], [3.48, 3.51, 12.52], [-0.32, 3.47, 12.82], [-0.18, 0.58, 12.82], [1.06, 5.09, 12.83], [3.7, 6.36, 14.09], [-0.06, 6.33, 14.12], [2.34, 4.69, 14.43], [-1.25, 4.69, 14.4], [1.24, 3.07, 15.06], [2.56, 7.67, 15.2], [1.26, 6.01, 15.63], [0.04, 1.45, 15.64], [0.05, 4.33, 16.14], [3.68, 4.36, 16.16], [-1.2, 2.74, 16.76], [2.51, 2.74, 16.79], [2.46, 5.65, 17.29], [-1.18, 5.67, 17.32], [1.25, 4.04, 17.88], [2.48, 8.64, 17.92], [1.26, 6.98, 18.46], [0.02, 2.42, 18.46], [3.7, 5.34, 19.01], [0.01, 5.35, 19.0], [-1.18, 3.72, 19.59], [2.49, 3.72, 19.6], [2.48, 6.65, 20.11], [1.25, 2.08, 20.12], [0.04, 0.44, 20.71], [1.26, 5.02, 20.71], [1.25, 7.96, 21.26], [0.05, 3.37, 21.29], [0.02, 6.31, 21.79], [3.71, 6.32, 21.84], [-1.17, 4.7, 22.42], [2.48, 4.74, 22.46], [2.48, 7.63, 22.92], [1.26, 3.06, 22.94], [1.29, 5.99, 23.52], [0.02, 1.45, 23.62], [8.53, 6.07, 2.15], [7.22, 1.53, 2.19], [8.51, 3.14, 2.72], [9.75, 7.71, 2.74], [9.71, 4.82, 3.24], [6.09, 4.78, 3.25], [10.97, 6.4, 3.85], [7.27, 6.4, 3.88], [7.31, 3.48, 4.37], [10.96, 3.47, 4.42], [8.52, 5.1, 4.97], [7.3, 0.51, 4.99], [8.51, 2.17, 5.54], [9.75, 6.72, 5.56], [6.08, 3.8, 6.1], [9.75, 3.79, 6.1], [10.95, 5.43, 6.68], [7.28, 5.43, 6.69], [7.3, 2.49, 7.2], [8.53, 7.05, 7.22], [9.72, 8.69, 7.81], [8.51, 4.12, 7.81], [8.52, 1.18, 8.35], [9.73, 5.75, 8.4], [9.75, 2.82, 8.89], [6.06, 2.82, 8.93], [10.94, 4.44, 9.52], [7.29, 4.4, 9.56], [7.28, 1.5, 10.02], [8.51, 6.08, 10.05], [8.49, 3.14, 10.62], [9.76, 7.69, 10.73], [6.05, 4.76, 11.24], [9.63, 4.79, 11.29], [7.28, 6.47, 11.59], [10.98, 6.41, 11.62], [10.59, 3.55, 12.75], [6.98, 3.48, 12.8], [7.14, 0.58, 12.81], [8.36, 5.11, 12.83], [11.02, 6.36, 14.07], [7.26, 6.29, 14.12], [9.64, 4.74, 14.36], [6.07, 4.68, 14.41], [8.57, 3.08, 15.07], [9.89, 7.61, 15.08], [8.58, 6.02, 15.62], [7.35, 1.43, 15.64], [7.38, 4.33, 16.14], [11.01, 4.37, 16.16], [6.13, 2.74, 16.75], [9.83, 2.74, 16.8], [9.8, 5.65, 17.27], [6.14, 5.67, 17.32], [8.58, 4.04, 17.88], [9.8, 8.63, 17.89], [8.59, 6.98, 18.45], [7.35, 2.42, 18.46], [11.03, 5.35, 19.0], [7.35, 5.35, 19.0], [6.15, 3.72, 19.58], [9.82, 3.72, 19.6], [9.81, 6.65, 20.1], [8.58, 2.09, 20.12], [7.37, 0.44, 20.71], [8.59, 5.02, 20.71], [8.58, 7.96, 21.26], [7.38, 3.37, 21.29], [7.35, 6.31, 21.79], [11.04, 6.32, 21.83], [6.16, 4.7, 22.42], [9.82, 4.74, 22.46], [9.81, 7.63, 22.92], [8.59, 3.06, 22.94], [8.62, 5.99, 23.52], [7.35, 1.45, 23.61], [6.09, 10.64, 2.15], [4.77, 6.1, 2.19], [6.07, 7.71, 2.72], [7.3, 12.28, 2.74], [7.27, 9.39, 3.24], [3.65, 9.35, 3.26], [8.53, 10.97, 3.85], [4.82, 10.97, 3.88], [4.87, 8.05, 4.37], [8.51, 8.04, 4.42], [6.08, 9.67, 4.97], [4.86, 5.09, 4.98], [6.07, 6.74, 5.55], [7.31, 11.29, 5.56], [3.64, 8.37, 6.09], [7.31, 8.36, 6.09], [8.52, 9.99, 6.69], [4.85, 10.0, 6.68], [4.84, 7.07, 7.21], [6.08, 11.62, 7.21], [7.29, 13.26, 7.8], [6.08, 8.69, 7.8], [6.08, 5.75, 8.36], [7.28, 10.34, 8.38], [7.32, 7.4, 8.9], [3.64, 7.39, 8.9], [8.51, 9.01, 9.52], [4.88, 8.98, 9.54], [4.87, 6.07, 10.01], [6.07, 10.65, 10.04], [6.05, 7.72, 10.63], [7.31, 12.25, 10.72], [3.61, 9.33, 11.23], [7.21, 9.36, 11.27], [4.84, 11.03, 11.58], [8.54, 10.99, 11.61], [8.37, 8.09, 12.54], [4.63, 8.11, 12.76], [4.71, 5.13, 12.79], [5.94, 9.69, 12.83], [8.58, 10.94, 14.07], [4.84, 10.88, 14.11], [7.23, 9.31, 14.36], [3.65, 9.27, 14.43], [6.13, 7.65, 15.05], [7.44, 12.18, 15.09], [6.15, 10.58, 15.61], [4.91, 6.01, 15.65], [4.96, 8.9, 16.14], [8.57, 8.93, 16.15], [3.71, 7.31, 16.79], [7.4, 7.32, 16.78], [7.35, 10.23, 17.27], [3.71, 10.25, 17.32], [6.15, 8.61, 17.88], [7.35, 13.19, 17.89], [6.15, 11.55, 18.45], [4.91, 6.99, 18.46], [8.59, 9.92, 19.0], [4.91, 9.93, 19.0], [3.71, 8.29, 19.6], [7.38, 8.29, 19.6], [7.37, 11.22, 20.1], [6.14, 6.66, 20.12], [4.93, 5.02, 20.71], [6.15, 9.59, 20.71], [6.14, 12.53, 21.26], [4.94, 7.94, 21.29], [4.9, 10.88, 21.79], [8.6, 10.89, 21.83], [3.72, 9.27, 22.42], [7.37, 9.31, 22.46], [7.37, 12.2, 22.92], [6.15, 7.63, 22.94], [6.17, 10.56, 23.52], [4.91, 6.02, 23.61], [2.25, 6.88, 12.86]], "top_of_the_easiest_route_A": [[-1.25, 2.78, 1.19], [2.5, 2.85, 1.23], [0.11, 4.41, 1.47], [3.69, 4.46, 1.52], [3.72, 4.38, 24.13], [0.14, 4.35, 24.16], [2.49, 2.67, 24.47], [-1.21, 2.72, 24.5], [-1.03, 5.62, 25.43], [2.75, 5.68, 25.68], [2.63, 8.56, 25.68], [1.4, 4.03, 25.71], [6.08, 2.78, 1.19], [9.83, 2.85, 1.23], [7.44, 4.41, 1.47], [11.02, 4.46, 1.52], [11.05, 4.38, 24.13], [7.47, 4.35, 24.16], [9.82, 2.67, 24.47], [6.12, 2.72, 24.5], [6.3, 5.62, 25.43], [10.08, 5.68, 25.68], [9.96, 8.56, 25.68], [8.72, 4.03, 25.71], [3.64, 7.35, 1.19], [7.38, 7.42, 1.23], [5.0, 8.98, 1.47], [8.58, 9.03, 1.52], [8.61, 8.95, 24.13], [5.02, 8.92, 24.16], [7.38, 7.24, 24.47], [3.68, 7.29, 24.5], [3.85, 10.19, 25.43], [7.64, 10.25, 25.68], [7.51, 13.14, 25.68], [6.28, 8.6, 25.71], [1.2, 6.06, 2.14], [-0.12, 1.53, 2.18], [1.17, 3.14, 2.71], [2.41, 7.71, 2.74], [2.38, 4.82, 3.23], [-1.25, 4.78, 3.25], [3.64, 6.4, 3.84], [-0.07, 6.4, 3.86], [-0.04, 3.48, 4.36], [3.62, 3.46, 4.4], [1.17, 5.1, 4.96], [-0.04, 0.51, 4.97], [1.16, 2.16, 5.52], [2.4, 6.72, 5.54], [-1.28, 3.78, 6.08], [2.41, 3.78, 6.07], [3.61, 5.42, 6.64], [-0.08, 5.42, 6.67], [-0.05, 2.48, 7.17], [1.16, 7.06, 7.18], [2.37, 8.69, 7.77], [1.15, 4.11, 7.77], [1.16, 1.15, 8.32], [2.37, 5.77, 8.29], [2.38, 2.8, 8.85], [-1.31, 2.8, 8.92], [3.59, 4.45, 9.44], [-0.08, 4.36, 9.53], [-0.11, 1.48, 9.99], [1.1, 6.11, 9.96], [1.14, 3.09, 10.53], [2.35, 7.72, 10.69], [-1.28, 4.74, 11.24], [2.32, 4.97, 10.95], [-0.06, 6.44, 11.58], [3.63, 6.42, 11.59], [3.76, 3.54, 13.87], [-0.24, 3.53, 12.76], [-0.23, 0.57, 12.83], [1.12, 5.06, 12.81], [3.7, 6.39, 14.1], [-0.02, 6.29, 14.11], [2.37, 4.78, 14.55], [-1.22, 4.68, 14.39], [1.27, 3.08, 15.14], [2.58, 7.64, 15.14], [1.26, 6.04, 15.67], [0.04, 1.44, 15.64], [0.06, 4.34, 16.18], [3.71, 4.41, 16.29], [-1.18, 2.74, 16.76], [2.53, 2.75, 16.85], [2.46, 5.69, 17.34], [-1.17, 5.68, 17.34], [1.27, 4.05, 17.91], [2.5, 8.64, 17.91], [1.27, 7.0, 18.48], [0.04, 2.42, 18.47], [3.72, 5.36, 19.03], [0.03, 5.35, 19.02], [-1.17, 3.72, 19.6], [2.51, 3.72, 19.62], [2.5, 6.66, 20.13], [1.26, 2.09, 20.13], [0.06, 0.45, 20.72], [1.28, 5.03, 20.72], [1.26, 7.97, 21.27], [0.07, 3.38, 21.3], [0.03, 6.32, 21.8], [3.72, 6.32, 21.85], [-1.16, 4.7, 22.42], [2.49, 4.74, 22.46], [2.49, 7.63, 22.92], [1.27, 3.06, 22.94], [1.29, 5.99, 23.53], [0.03, 1.45, 23.62], [8.53, 6.07, 2.14], [7.21, 1.53, 2.19], [8.51, 3.13, 2.71], [9.74, 7.7, 2.74], [9.7, 4.82, 3.24], [6.08, 4.78, 3.25], [10.96, 6.4, 3.84], [7.26, 6.39, 3.87], [7.3, 3.47, 4.36], [10.94, 3.46, 4.4], [8.5, 5.1, 4.96], [7.29, 0.51, 4.97], [8.49, 2.16, 5.54], [9.74, 6.72, 5.55], [6.06, 3.79, 6.08], [9.73, 3.79, 6.07], [10.93, 5.42, 6.67], [7.26, 5.42, 6.66], [7.26, 2.49, 7.2], [8.51, 7.04, 7.21], [9.71, 8.69, 7.79], [8.48, 4.12, 7.78], [8.49, 1.16, 8.34], [9.69, 5.75, 8.38], [9.72, 2.82, 8.86], [6.04, 2.8, 8.9], [10.9, 4.42, 9.49], [7.28, 4.39, 9.54], [7.28, 1.49, 10.02], [8.49, 6.07, 10.04], [8.46, 3.14, 10.62], [9.73, 7.68, 10.74], [6.01, 4.74, 11.25], [9.6, 4.78, 11.28], [7.25, 6.44, 11.58], [10.96, 6.4, 11.6], [10.78, 3.5, 12.51], [7.0, 3.47, 12.75], [7.14, 0.59, 12.79], [8.37, 5.1, 12.83], [11.04, 6.36, 14.08], [7.3, 6.32, 14.12], [9.66, 4.73, 14.35], [6.15, 4.72, 14.47], [8.62, 3.07, 15.07], [9.91, 7.61, 15.08], [8.61, 6.01, 15.62], [7.4, 1.43, 15.65], [7.44, 4.34, 16.16], [11.03, 4.37, 16.18], [6.19, 2.74, 16.82], [9.86, 2.75, 16.79], [9.82, 5.67, 17.28], [6.18, 5.68, 17.34], [8.6, 4.05, 17.9], [9.82, 8.63, 17.9], [8.61, 6.98, 18.46], [7.39, 2.42, 18.49], [11.04, 5.36, 19.02], [7.36, 5.36, 19.02], [6.17, 3.72, 19.61], [9.84, 3.72, 19.6], [9.82, 6.65, 20.11], [8.6, 2.09, 20.15], [7.38, 0.45, 20.71], [8.61, 5.03, 20.72], [8.59, 7.96, 21.27], [7.39, 3.38, 21.3], [7.36, 6.31, 21.8], [11.05, 6.32, 21.84], [6.17, 4.7, 22.43], [9.82, 4.74, 22.46], [9.82, 7.63, 22.92], [8.6, 3.06, 22.94], [8.62, 5.99, 23.53], [7.36, 1.45, 23.62], [6.08, 10.64, 2.14], [4.77, 6.1, 2.18], [6.06, 7.7, 2.71], [7.3, 12.28, 2.74], [7.26, 9.39, 3.23], [3.64, 9.35, 3.24], [8.52, 10.97, 3.84], [4.81, 10.97, 3.87], [4.86, 8.05, 4.36], [8.5, 8.04, 4.41], [6.06, 9.67, 4.96], [4.85, 5.08, 4.97], [6.05, 6.73, 5.53], [7.3, 11.28, 5.54], [3.62, 8.36, 6.07], [7.29, 8.35, 6.09], [8.51, 9.98, 6.66], [4.82, 9.99, 6.66], [4.84, 7.06, 7.18], [6.06, 11.62, 7.19], [7.26, 13.27, 7.79], [6.06, 8.67, 7.77], [6.06, 5.74, 8.34], [7.26, 10.31, 8.35], [7.3, 7.38, 8.89], [3.58, 7.37, 8.89], [8.49, 8.99, 9.51], [4.84, 8.9, 9.44], [4.84, 6.08, 10.03], [6.05, 10.62, 9.98], [6.04, 7.7, 10.59], [7.34, 12.24, 10.58], [3.52, 9.22, 11.22], [7.18, 9.35, 11.26], [4.7, 10.71, 11.42], [8.5, 10.98, 11.6], [8.35, 8.09, 12.54], [4.51, 8.01, 12.82], [4.73, 5.16, 12.91], [5.9, 9.67, 12.81], [8.63, 10.94, 14.08], [4.9, 10.92, 14.17], [7.23, 9.28, 14.33], [3.63, 9.26, 14.41], [6.16, 7.66, 15.07], [7.51, 12.18, 15.08], [6.19, 10.56, 15.67], [4.94, 6.04, 15.7], [4.96, 8.9, 16.15], [8.6, 8.94, 16.16], [3.7, 7.33, 16.79], [7.42, 7.32, 16.79], [7.39, 10.22, 17.31], [3.72, 10.25, 17.33], [6.16, 8.62, 17.89], [7.38, 13.2, 17.93], [6.18, 11.55, 18.48], [4.93, 7.0, 18.47], [8.61, 9.92, 19.02], [4.93, 9.93, 19.02], [3.72, 8.3, 19.6], [7.4, 8.29, 19.61], [7.38, 11.23, 20.11], [6.15, 6.66, 20.14], [4.95, 5.02, 20.73], [6.17, 9.59, 20.72], [6.15, 12.53, 21.27], [4.95, 7.95, 21.3], [4.91, 10.88, 21.8], [8.61, 10.89, 21.85], [3.72, 9.27, 22.42], [7.38, 9.31, 22.46], [7.38, 12.2, 22.92], [6.16, 7.63, 22.94], [6.18, 10.56, 23.53], [4.91, 6.03, 23.62], [2.89, 3.46, 12.38]]}, "notes_on_the_results": {"doubts": ["For Cu as an interstitial, at the boundary: its route along [1-45] passes a form with an atom on another element's site, and such routes weren't sought systematically.", "For Cu as an interstitial, at the boundary: its highest hop along [1-45] moves 4 atoms at once, by 7.8 Å in all, in a cell only 9.5 Å wide, so its barrier may depend on that width."]}, "run_times": ["search for forms and paths on the learned potential PET-MAD (265 atoms): 11,639 s on 16 vCPUs (Intel Xeon).", "r²SCAN relaxations of forms, paths and saddles in the DFT code, 15 runs (265 atoms): 31 to 452 s each on one H100.", "force constants on the learned potential PET-MAD, from which DFT's optimiser starts, 13 runs (265 atoms): 71 to 371 s each on 8 vCPUs (AMD EPYC, Intel Xeon).", "search for forms and paths on the learned potential PET-MAD, 11 runs (129 to 265 atoms): 2 to 4,983 s each on 8 vCPUs (AMD EPYC, Intel Xeon).", "r²SCAN single point, with a search for lower electronic states, in the DFT code, 20 runs (129 to 433 atoms): 32 to 186 s each on one H100.", "PBEsol stresses of the perfect crystal, for its lattice, in the DFT code (2 atoms): 5 s on 16 vCPUs (AMD EPYC).", "PBEsol single point, with a search for lower electronic states, in the DFT code, 6 runs (264 to 265 atoms): 37 to 50 s each on one H100.", "RPBE stresses of the perfect crystal, for its lattice, in the DFT code (2 atoms): 5 s on 16 vCPUs (AMD EPYC).", "RPBE single point, with a search for lower electronic states, in the DFT code, 6 runs (264 to 265 atoms): 37 to 41 s each on one H100.", "r²SCAN relaxations of forms, paths and saddles in the DFT code, 2 runs (129 atoms): 523 to 779 s each on 8 vCPUs (AMD EPYC, Intel Xeon).", "r²SCAN single point, with a search for lower electronic states, in the DFT code, 2 runs (129 atoms): 34 to 37 s each on one H200.", "PBEsol single point, with a search for lower electronic states, in the DFT code, 2 runs (129 atoms): 22 to 23 s each on one H200.", "RPBE single point, with a search for lower electronic states, in the DFT code, 2 runs (129 atoms): 18 to 24 s each on one H200.", "r²SCAN single point, with a search for lower electronic states, in the DFT code (128 atoms): 316 s on 16 vCPUs (AMD EPYC).", "PBEsol single point, with a search for lower electronic states, in the DFT code (128 atoms): 151 s on 16 vCPUs (AMD EPYC).", "RPBE single point, with a search for lower electronic states, in the DFT code (128 atoms): 141 s on 16 vCPUs (AMD EPYC).", "r²SCAN relaxation (129 atoms): 110 s on 8 vCPUs (AMD EPYC).", "r²SCAN relaxation (433 atoms): 33 s on one H100."]}